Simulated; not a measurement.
{"material": "Pm-3m SrMg(110) on Ia-3 Y₂O₃(110)", "family": "metals on semiconductors and insulators", "design": {"substrate": "Y2O3", "film": "SrMg", "fit": 1}, "method": "One abrupt interface between two stoichiometric slabs in vacuum, at 0 K, with the film strained to the substrate. Indices are on the axes of each space group's standard setting. Each crystal was relaxed beforehand in r²SCAN+rVV10 in VASP. The learned potential PET-MAD ranked its faces and endings, and with D3 chose the arrangement, and but for magnetic metals and some other magnets set the film's thinning and inner displacements and each slab's far face, which DFT holds as they are. r²SCAN+rVV10 in our DFT code (PAW, 480 eV, dipole correction) relaxed up to 6 Å on each side of the interface, and the same atoms of each slab alone, for up to three pairs of endings. The values are those of the pair with the highest work of separation less the cost of its two cuts, which is the potential's less what the bare slabs gain in DFT. Band edges are those of the unstrained bulk crystals in HSE06, plus any spin–orbit shift from r²SCAN in VASP, lined up by the atoms' potentials in each slab's middle, and followed to the interface along any field there.", "check_against_measurements": {"summary": "The barriers were compared with published measurements on 249 pairs, whatever face was measured and with a pair's two barriers related by its measured gap, and were 0.45 eV off for electrons and 0.53 for holes (root mean square), with the largest misses on wide gaps. Their differences between two substrates under one metal beat predicting none, though for electrons only narrowly without the gaps of over 5 eV, but those between two metals on one substrate didn't: they were 0.44 eV off against 0.38, though 70% of those measured at 0.2 eV or more had the right sign. The works were compared with those of 62 pairs, mostly from liquid drops on ceramics or glass and then raised by 28% (the median by which the solid metals' calculated surface energies exceed their liquids' measured surface tensions), and were 0.76 J/m² too high on average, most of all on nitrides, SiC and diamond, and their differences were worse than predicting none (1.04 against 0.54 J/m²). The dipole is unchecked. Where two metals' barriers were calculated to differ by 0.65 eV or more, the measured difference was typically a third of that, so a ranking of metals is the calculation's, and may not hold in real contacts. The 25 electron barriers that were calculated at 0.6 eV or less, with 1.5 eV or more for holes, were 0.5 eV too low on average. About a fifth of the library was added after this comparison: most of its magnets, ordered alloys and semimetals, every crystal of over 24 atoms, and those with Pr, Nd or a noble gas. Eleven electron barriers with those metals, seven of them Cr's, were then 0.77 eV off, or 0.43 without Cr on BN, which was 2.2 eV too low. Three more were stopped unfinished.", "properties": {"electron barrier": {"bar": "missed, with an error in a change of substrate of 0.63 eV, against a bar of 0.40 and 1.31 for predicting no change", "least_change_taken_as_resolved": "0.65 eV"}, "hole barrier": {"bar": "missed, with an error in a change of substrate of 0.80 eV, against a bar of 0.40 and 1.71 for predicting no change", "least_change_taken_as_resolved": "0.8 eV"}}, "failed": {"a barrier's change between two metals on one substrate": "an error of 0.44 eV, against a bar of 0.40 and 0.38 for predicting no change", "work of separation": "an error in a change of 1.04 J/m², against a bar of 0.45 and 0.54 for predicting no change"}}, "known_limit": "Against measurements of liquid metals on crystals with a gap, this method's works of separation did worse than predicting no change. They are those of ideal, clean faces, and can be many times the measured ones, above all on diamond, SiC and nitrides.", "warnings": ["Only those faces of Y₂O₃ that have small cells were tried, so it may have one of lower energy.", "Nothing tests how far the two crystals would react in time, or whether this interface could be grown. Other faces, endings or oxygen contents can give very different values."], "caution": "Some of these results are doubtful; see the notes after them.", "substrate": {"formula": "Y2O3", "space_group": "Ia-3", "lattice_lengths_A": [10.585, 10.585, 10.585], "face": "(110)", "cells_in_the_ending": 1, "outer_planes_before_relaxing": "Y₃O₃, YO₃ at 0.4 Å, YO₃ at 1.9 Å, Y₃O₂ at 2.2 Å", "on_the_relaxed_bare_face": "each element's outermost atom lies at a depth of 0.0 Å for O and 0.1 Å for Y", "hse06_gap_eV": 5.68, "r2scan_rvv10_gap_without_spin_orbit_coupling_eV": 4.61, "spin_orbit_coupling_included": true, "bare_ionisation_energy_eV": 5.92, "bare_electron_affinity_eV": 0.25}, "film": {"formula": "SrMg", "space_group": "Pm-3m", "lattice_lengths_A": [4.179, 4.179, 4.179], "face": "(110)", "cells_in_the_ending": 1, "outer_planes_before_relaxing": "SrMg, SrMg at 3.0 Å", "on_the_relaxed_bare_face": "each element's outermost atom lies at a depth of 0.0 Å for Sr and 0.2 Å for Mg", "note": "The lattice lengths are the unstrained crystal's, and the bare levels the strained film's.", "bare_work_function_eV": 2.81}, "fit": "6 cells of SrMg(110) on 2 of Y₂O₃(110), with [1-12] along [001], in 158.5 Å² and 248 atoms; the film is strained by +3.4% and +3.4% in the plane and −1.9% along its normal", "values": {"electron_barrier_eV": 0.95, "hole_barrier_eV": 4.73, "work_of_separation_J_per_m2": 1.13, "shortest_distance_across_A": 1.99, "interface_dipole_eV": 1.62}, "standard_errors": {}, "definitions": {"electron_barrier_eV": "The substrate's conduction edge less the Fermi level.", "hole_barrier_eV": "The Fermi level less the substrate's valence edge.", "work_of_separation_J_per_m2": "The energy to part the interface into two relaxed slabs, with the film still strained.", "shortest_distance_across_A": "The shortest distance between an atom of the substrate and one of the film.", "interface_dipole_eV": "How far joining raises the film's levels against the substrate's, from where a common vacuum level puts them."}, "search": ["the learned potential PET-MAD, with D3's dispersion, relaxed 32 placings of 2 pairs of endings, and has a work of separation of 1.16 J/m² for this one", "Y₂O₃ ends, before relaxing and in one cell of its face, in Y₃O₃, YO₃ at 0.4 Å, YO₃ at 1.9 Å, Y₃O₂ at 2.2 Å", "SrMg ends, before relaxing and in one cell of its face, in SrMg, SrMg at 3.0 Å"], "other_endings": ["in the same DFT with Y₂O₃ ending in YO₃, Y₃O₂ at 0.4 Å, O at 0.6 Å, Y₃O₃ at 2.1 Å, which ranks 0.08 J/m² behind: electron barrier 0.89 eV, hole barrier 4.78 eV, dipole +1.50 eV and work of separation 1.05 J/m², with a bare ionisation energy of 6.10 eV for Y₂O₃ and Mg–O nearest across (its joined cell's furthest atom, of Mg, moved 2.00 Å; less sure, for a field in a slab, a rearranged joined cell and a slab that may have changed form)"], "bonding": "shortest distance across 1.99 Å (Mg–O, the film's atom first); contacts within 1.17 times their covalent radii and 0.7 Å of both atoms' shortest: Mg–O 2.5 per nm² at 1.99–2.17 Å, Sr–O 5.0 per nm² at 2.36–2.58 Å, Mg–Y 1.3 per nm² at 3.38–3.44 Å, Sr–Y 0.6 per nm² at 3.81 Å", "structure": {"cell_A": [[6.111, 8.643, 0.0], [-12.223, 8.643, 0.0], [0.0, 0.0, 43.2]], "symbols": "O Y O O Y Y O O Y O Y O O O Y Y O O O Y O Y O O Y Y O O Y O Y O O O Y Y O O O Y O Y O O Y Y O O Y O Y O O O Y Y O O O Y O Y O O Y Y O O Y O Y O O O Y Y O O O Y O Y O O Y Y O O Y O Y O O O Y Y O O O Y O Y O O Y Y O O Y O Y O O O Y Y O O O Y O Y O O Y Y O O Y O Y O O O Y Y O O O Y O Y O O Y Y O O Y O Y O O O Y Y O O O Y O Y O O Y Y O O Y O Y O O O Y Y O O O Y O Y O O Y Y O O Y O Y O O O Y Y O O O Y Sr Mg Sr Mg Sr Mg Sr Mg Sr Mg Sr Mg Sr Mg Sr Mg Sr Mg Sr Mg Sr Mg Sr Mg Sr Mg Sr Mg Sr Mg Sr Mg Sr Mg Sr Mg Sr Mg Sr Mg Sr Mg Sr Mg Sr Mg Sr Mg", "substrate_atoms": 200, "positions_from_the_learned_potential_A": [[0.86, 4.26, 7.44], [-7.91, 8.86, 7.63], [-8.39, 10.98, 7.5], [-5.57, 14.57, 7.66], [1.54, 2.23, 7.81], [4.61, 6.53, 7.84], [2.45, 6.98, 7.7], [-3.71, 10.61, 8.01], [-1.24, 4.17, 7.98], [-9.96, 8.66, 8.05], [1.72, 5.35, 9.15], [5.25, 7.83, 9.39], [-6.97, 9.46, 9.45], [-8.18, 13.87, 9.43], [-7.81, 11.64, 9.54], [-1.72, 7.27, 9.46], [-5.62, 12.03, 9.68], [2.09, 3.11, 9.73], [-0.47, 5.4, 9.68], [-4.75, 9.9, 9.79], [-0.73, 8.54, 11.1], [4.38, 6.63, 11.22], [2.06, 6.44, 11.17], [-0.46, 2.31, 11.36], [-1.51, 4.33, 11.44], [-7.64, 8.64, 11.45], [-5.64, 14.98, 11.5], [-8.17, 10.86, 11.67], [-10.49, 10.67, 11.67], [-5.37, 8.72, 11.76], [-1.33, 7.42, 13.06], [-5.64, 11.88, 13.14], [-8.17, 14.23, 13.15], [-0.47, 5.26, 13.22], [1.73, 5.68, 13.3], [-4.38, 10.0, 13.3], [2.06, 3.47, 13.38], [0.86, 7.84, 13.46], [-11.36, 9.45, 13.46], [-7.84, 12.02, 13.54], [3.92, 8.64, 14.85], [-4.78, 13.1, 14.93], [-2.33, 6.71, 14.93], [-8.44, 10.48, 15.09], [-7.64, 15.12, 15.17], [1.53, 2.16, 15.17], [-0.73, 2.48, 15.25], [2.33, 6.25, 15.41], [1.73, 8.5, 15.41], [-6.97, 12.97, 15.49], [-4.38, 9.58, 16.8], [2.19, 3.52, 16.88], [-0.86, 5.12, 16.89], [-11.23, 9.5, 16.96], [-1.73, 7.28, 17.04], [-7.84, 11.6, 17.04], [0.47, 7.7, 17.13], [5.12, 7.38, 17.2], [-6.58, 9.72, 17.21], [1.33, 5.54, 17.29], [-6.84, 12.87, 18.59], [1.33, 2.3, 18.67], [-4.05, 10.76, 18.68], [2.58, 6.62, 18.83], [-7.64, 8.64, 18.91], [-1.53, 4.32, 18.91], [-8.69, 10.66, 19.0], [-2.06, 6.52, 19.15], [-7.44, 14.98, 19.16], [0.73, 4.41, 19.23], [-7.44, 11.75, 20.52], [0.47, 7.56, 20.65], [-11.24, 9.89, 20.65], [-6.58, 9.58, 20.74], [-4.39, 10.01, 20.76], [1.72, 5.67, 20.75], [5.11, 7.78, 20.91], [-5.24, 12.18, 21.0], [-8.31, 13.76, 20.99], [-1.73, 7.7, 20.98], [0.81, 4.31, 22.36], [-7.83, 8.76, 22.43], [-8.48, 11.0, 22.4], [-5.39, 14.81, 22.62], [1.49, 2.15, 22.65], [4.55, 6.46, 22.69], [2.32, 6.8, 22.74], [-3.78, 10.56, 22.92], [-1.38, 4.16, 22.92], [-10.03, 8.66, 22.99], [1.62, 5.25, 24.23], [5.32, 7.73, 24.64], [-7.03, 9.44, 24.51], [-8.3, 13.75, 24.33], [-7.89, 11.62, 24.4], [-1.71, 7.34, 24.43], [-5.66, 11.96, 24.61], [2.03, 3.08, 24.66], [-0.57, 5.48, 24.66], [-4.87, 9.77, 24.62], [-2.2, 12.9, 7.44], [1.26, 8.86, 7.63], [0.77, 10.98, 7.5], [-2.52, 5.92, 7.66], [-1.51, 10.87, 7.81], [-4.56, 6.53, 7.84], [-6.72, 6.98, 7.7], [-0.66, 1.96, 8.01], [-4.3, 12.81, 7.98], [-0.79, 8.66, 8.05], [-7.44, 5.35, 9.15], [-3.91, 7.83, 9.39], [2.2, 9.46, 9.45], [-5.13, 5.23, 9.43], [1.35, 11.64, 9.54], [-4.77, 15.91, 9.46], [-2.56, 3.38, 9.68], [-0.97, 11.75, 9.73], [-3.52, 14.04, 9.68], [-1.69, 1.26, 9.79], [-9.9, 8.54, 11.1], [-4.79, 6.63, 11.22], [-7.11, 6.44, 11.17], [-3.52, 10.95, 11.36], [-4.57, 12.97, 11.44], [1.52, 8.64, 11.45], [-2.58, 6.34, 11.5], [1.0, 10.86, 11.67], [-1.32, 10.67, 11.67], [3.8, 8.72, 11.76], [-4.38, 16.06, 13.06], [-2.58, 3.24, 13.14], [-5.12, 5.59, 13.15], [-3.53, 13.9, 13.22], [-7.44, 5.68, 13.3], [-1.33, 1.36, 13.3], [-0.99, 12.11, 13.38], [-8.31, 7.84, 13.46], [-2.19, 9.45, 13.46], [1.33, 12.02, 13.54], [-5.25, 8.64, 14.85], [-1.73, 4.46, 14.93], [-5.38, 15.36, 14.93], [0.73, 10.48, 15.09], [-4.58, 6.48, 15.17], [-1.53, 10.8, 15.17], [-3.78, 11.13, 15.25], [-6.84, 6.25, 15.41], [-7.44, 8.5, 15.41], [-3.92, 4.33, 15.49], [-1.33, 0.94, 16.8], [-0.86, 12.16, 16.88], [-3.92, 13.77, 16.89], [-2.06, 9.5, 16.96], [-4.78, 15.92, 17.04], [1.33, 11.6, 17.04], [-8.69, 7.7, 17.13], [-4.05, 7.38, 17.2], [2.58, 9.72, 17.21], [-7.84, 5.54, 17.29], [-3.78, 4.23, 18.59], [-1.73, 10.94, 18.67], [-0.99, 2.12, 18.68], [-6.58, 6.62, 18.83], [1.53, 8.64, 18.91], [-4.58, 12.96, 18.91], [0.47, 10.66, 19.0], [-5.12, 15.17, 19.15], [-4.38, 6.34, 19.16], [-2.33, 13.05, 19.23], [1.72, 11.74, 20.52], [-8.69, 7.56, 20.66], [-2.06, 9.9, 20.66], [2.58, 9.57, 20.72], [-1.34, 1.35, 20.74], [-7.44, 5.68, 20.75], [-4.05, 7.79, 20.89], [-2.21, 3.51, 20.96], [-5.26, 5.12, 20.97], [-4.79, 16.34, 20.98], [-2.2, 12.95, 22.37], [1.34, 8.76, 22.4], [0.75, 11.01, 22.44], [-2.32, 6.2, 22.6], [-1.52, 10.8, 22.66], [-4.58, 6.46, 22.67], [-6.81, 6.8, 22.76], [-0.74, 1.86, 22.9], [-4.39, 12.82, 22.97], [-0.86, 8.65, 23.0], [-1.3, 13.84, 24.2], [-3.89, 7.77, 24.46], [2.19, 9.37, 24.42], [-5.14, 5.11, 24.4], [1.38, 11.58, 24.49], [-4.74, 15.95, 24.41], [-2.53, 3.26, 24.6], [-0.92, 11.67, 24.68], [-3.42, 14.22, 24.71], [4.33, 9.74, 24.67], [-7.04, 6.2, 35.76], [-3.98, 4.04, 35.61], [0.09, 11.96, 32.83], [-5.0, 6.92, 32.91], [-7.05, 5.99, 29.84], [-4.18, 3.75, 29.16], [-4.81, 6.43, 26.39], [-4.22, 9.88, 27.96], [-0.93, 1.88, 35.76], [-10.1, 8.36, 35.61], [-6.02, 16.28, 32.83], [1.11, 2.6, 32.91], [-0.56, 2.49, 30.0], [-9.63, 8.48, 30.09], [-11.79, 8.4, 27.71], [1.72, 2.72, 26.6], [-2.96, 7.64, 35.76], [0.09, 5.48, 35.61], [-1.95, 4.76, 32.83], [-0.93, 8.36, 32.91], [-2.85, 7.31, 29.87], [1.33, 6.0, 28.08], [-1.51, 4.28, 26.59], [1.43, 8.51, 26.12], [-9.08, 11.96, 35.76], [-6.02, 9.8, 35.61], [-8.06, 9.08, 32.83], [-7.04, 12.68, 32.91], [-8.8, 12.07, 29.7], [-6.12, 9.54, 30.12], [-7.76, 8.94, 26.87], [-5.4, 12.25, 26.61], [1.11, 9.08, 35.76], [4.16, 6.92, 35.61], [2.13, 6.2, 32.83], [3.14, 9.8, 32.91], [0.83, 9.06, 29.96], [3.98, 7.3, 29.9], [4.35, 6.17, 26.4], [3.35, 9.79, 27.94], [-5.0, 13.4, 35.76], [-1.95, 11.24, 35.61], [-3.98, 10.52, 32.83], [-2.97, 14.12, 32.91], [-5.01, 13.5, 29.87], [-2.17, 11.14, 30.14], [-1.26, 11.09, 26.93], [-3.23, 14.38, 26.86]], "relaxed_positions_A": [[0.86, 4.26, 7.44], [-7.91, 8.86, 7.63], [-8.39, 10.98, 7.5], [-5.57, 14.57, 7.66], [1.54, 2.23, 7.81], [4.61, 6.53, 7.84], [2.45, 6.98, 7.7], [-3.71, 10.61, 8.01], [-1.24, 4.17, 7.98], [-9.96, 8.66, 8.05], [1.72, 5.35, 9.15], [5.25, 7.83, 9.39], [-6.97, 9.46, 9.45], [-8.18, 13.87, 9.43], [-7.81, 11.64, 9.54], [-1.72, 7.27, 9.46], [-5.62, 12.03, 9.68], [2.09, 3.11, 9.73], [-0.47, 5.4, 9.68], [-4.75, 9.9, 9.79], [-0.73, 8.54, 11.1], [4.38, 6.63, 11.22], [2.06, 6.44, 11.17], [-0.46, 2.31, 11.36], [-1.51, 4.33, 11.44], [-7.64, 8.64, 11.45], [-5.64, 14.98, 11.5], [-8.17, 10.86, 11.67], [-10.49, 10.67, 11.67], [-5.37, 8.72, 11.76], [-1.33, 7.42, 13.06], [-5.64, 11.88, 13.14], [-8.17, 14.23, 13.15], [-0.47, 5.26, 13.22], [1.73, 5.68, 13.3], [-4.38, 10.0, 13.3], [2.06, 3.47, 13.38], [0.86, 7.84, 13.46], [-11.36, 9.45, 13.46], [-7.84, 12.02, 13.54], [3.92, 8.64, 14.85], [-4.78, 13.1, 14.93], [-2.33, 6.71, 14.93], [-8.44, 10.48, 15.09], [-7.64, 15.12, 15.17], [1.53, 2.16, 15.17], [-0.73, 2.48, 15.25], [2.33, 6.25, 15.41], [1.73, 8.5, 15.41], [-6.97, 12.97, 15.49], [-4.38, 9.58, 16.8], [2.19, 3.52, 16.88], [-0.86, 5.12, 16.89], [-11.23, 9.5, 16.96], [-1.73, 7.28, 17.04], [-7.84, 11.6, 17.04], [0.47, 7.7, 17.13], [5.12, 7.38, 17.2], [-6.58, 9.72, 17.21], [1.33, 5.54, 17.29], [-6.84, 12.87, 18.59], [1.33, 2.3, 18.67], [-4.05, 10.76, 18.68], [2.58, 6.62, 18.83], [-7.64, 8.64, 18.91], [-1.53, 4.32, 18.91], [-8.69, 10.66, 19.0], [-2.06, 6.52, 19.15], [-7.44, 14.98, 19.16], [0.73, 4.41, 19.23], [-7.43, 11.74, 20.55], [0.46, 7.57, 20.62], [-11.23, 9.9, 20.62], [-6.58, 9.58, 20.73], [-4.38, 10.02, 20.79], [1.72, 5.68, 20.78], [5.11, 7.78, 20.87], [-5.24, 12.18, 20.97], [-8.31, 13.76, 20.95], [-1.74, 7.71, 21.0], [0.82, 4.32, 22.34], [-7.84, 8.77, 22.46], [-8.46, 11.0, 22.4], [-5.4, 14.82, 22.59], [1.5, 2.16, 22.66], [4.54, 6.47, 22.69], [2.3, 6.8, 22.71], [-3.77, 10.58, 22.91], [-1.37, 4.18, 22.91], [-10.04, 8.65, 22.98], [1.62, 5.27, 24.25], [5.25, 7.74, 24.48], [-7.02, 9.46, 24.49], [-8.31, 13.77, 24.33], [-7.91, 11.63, 24.45], [-1.7, 7.34, 24.45], [-5.68, 11.99, 24.54], [2.02, 3.1, 24.62], [-0.57, 5.48, 24.61], [-4.87, 9.81, 24.63], [-2.2, 12.9, 7.44], [1.26, 8.86, 7.63], [0.77, 10.98, 7.5], [-2.52, 5.92, 7.66], [-1.51, 10.87, 7.81], [-4.56, 6.53, 7.84], [-6.72, 6.98, 7.7], [-0.66, 1.96, 8.01], [-4.3, 12.81, 7.98], [-0.79, 8.66, 8.05], [-7.44, 5.35, 9.15], [-3.91, 7.83, 9.39], [2.2, 9.46, 9.45], [-5.13, 5.23, 9.43], [1.35, 11.64, 9.54], [-4.77, 15.91, 9.46], [-2.56, 3.38, 9.68], [-0.97, 11.75, 9.73], [-3.52, 14.04, 9.68], [-1.69, 1.26, 9.79], [-9.9, 8.54, 11.1], [-4.79, 6.63, 11.22], [-7.11, 6.44, 11.17], [-3.52, 10.95, 11.36], [-4.57, 12.97, 11.44], [1.52, 8.64, 11.45], [-2.58, 6.34, 11.5], [1.0, 10.86, 11.67], [-1.32, 10.67, 11.67], [3.8, 8.72, 11.76], [-4.38, 16.06, 13.06], [-2.58, 3.24, 13.14], [-5.12, 5.59, 13.15], [-3.53, 13.9, 13.22], [-7.44, 5.68, 13.3], [-1.33, 1.36, 13.3], [-0.99, 12.11, 13.38], [-8.31, 7.84, 13.46], [-2.19, 9.45, 13.46], [1.33, 12.02, 13.54], [-5.25, 8.64, 14.85], [-1.73, 4.46, 14.93], [-5.38, 15.36, 14.93], [0.73, 10.48, 15.09], [-4.58, 6.48, 15.17], [-1.53, 10.8, 15.17], [-3.78, 11.13, 15.25], [-6.84, 6.25, 15.41], [-7.44, 8.5, 15.41], [-3.92, 4.33, 15.49], [-1.33, 0.94, 16.8], [-0.86, 12.16, 16.88], [-3.92, 13.77, 16.89], [-2.06, 9.5, 16.96], [-4.78, 15.92, 17.04], [1.33, 11.6, 17.04], [-8.69, 7.7, 17.13], [-4.05, 7.38, 17.2], [2.58, 9.72, 17.21], [-7.84, 5.54, 17.29], [-3.78, 4.23, 18.59], [-1.73, 10.94, 18.67], [-0.99, 2.12, 18.68], [-6.58, 6.62, 18.83], [1.53, 8.64, 18.91], [-4.58, 12.96, 18.91], [0.47, 10.66, 19.0], [-5.12, 15.17, 19.15], [-4.38, 6.34, 19.16], [-2.33, 13.05, 19.23], [1.73, 11.75, 20.54], [-8.69, 7.57, 20.64], [-2.06, 9.92, 20.64], [2.58, 9.57, 20.7], [-1.34, 1.35, 20.77], [-7.43, 5.69, 20.78], [-4.05, 7.8, 20.85], [-2.2, 3.52, 20.93], [-5.25, 5.13, 20.94], [-4.79, 16.35, 21.01], [-2.18, 12.95, 22.35], [1.34, 8.77, 22.41], [0.75, 11.02, 22.42], [-2.33, 6.21, 22.58], [-1.51, 10.81, 22.68], [-4.58, 6.49, 22.68], [-6.82, 6.81, 22.73], [-0.74, 1.88, 22.88], [-4.38, 12.85, 22.97], [-0.87, 8.65, 22.98], [-1.3, 13.86, 24.22], [-3.9, 7.81, 24.42], [2.2, 9.41, 24.39], [-5.12, 5.13, 24.36], [1.39, 11.6, 24.49], [-4.79, 15.96, 24.43], [-2.53, 3.28, 24.56], [-0.92, 11.69, 24.66], [-3.45, 14.22, 24.66], [4.35, 9.76, 24.67], [-7.13, 6.38, 35.67], [-4.08, 4.22, 35.52], [-0.01, 12.15, 32.74], [-5.1, 7.11, 32.82], [-6.98, 5.72, 29.66], [-4.08, 3.74, 29.05], [-4.77, 6.47, 26.36], [-4.33, 10.08, 28.02], [-1.02, 2.06, 35.67], [-10.19, 8.54, 35.52], [-6.12, 16.47, 32.74], [1.01, 2.79, 32.82], [-0.53, 2.83, 29.89], [-9.33, 8.02, 30.11], [-11.66, 8.45, 27.99], [1.65, 2.68, 26.53], [-3.06, 7.82, 35.67], [-0.01, 5.66, 35.52], [-2.04, 4.94, 32.74], [-1.03, 8.55, 32.82], [-2.78, 7.34, 29.71], [1.28, 5.94, 28.2], [-1.51, 4.31, 26.54], [1.42, 8.53, 26.1], [-9.17, 12.15, 35.67], [-6.12, 9.98, 35.52], [-8.15, 9.26, 32.74], [-7.14, 12.87, 32.82], [-8.7, 11.92, 29.56], [-6.06, 9.09, 30.13], [-7.75, 8.94, 26.91], [-5.43, 12.43, 26.5], [1.01, 9.27, 35.67], [4.07, 7.1, 35.52], [2.03, 6.38, 32.74], [3.05, 9.99, 32.82], [0.88, 9.13, 29.91], [3.94, 7.19, 29.86], [4.31, 6.28, 26.39], [3.46, 9.75, 27.92], [-5.1, 13.59, 35.67], [-2.04, 11.42, 35.52], [-4.08, 10.7, 32.74], [-3.06, 14.31, 32.82], [-4.98, 13.45, 29.81], [-2.11, 10.98, 30.16], [-1.28, 11.13, 26.92], [-3.22, 14.44, 26.8]], "largest_force_eV_per_A": 0.055}, "notes_on_the_results": {"warnings": ["The joined cell has rearranged, moving an atom of Sr in SrMg by 3.3 Å, and another search could end elsewhere.", "The crystals have begun to react or mix, and the values include that. These atoms have lost at least half of their shortest bonds to their own crystal, and are bonded to the other: 1 Sr of SrMg (from Mg to O) and 1 Mg of SrMg (from Sr to O).", "In the joined cell, through much of the slab of SrMg, some distances between neighbours have changed by about 0.6 Å beyond any strain, so it may no longer have the structure that is named."]}, "run_times": ["structure search with the learned potential PET-MAD and D3 (248 atoms): 637 s on 16 vCPUs (AMD EPYC).", "r²SCAN+rVV10 potentials and edges of a bulk crystal in our DFT code (40 atoms): 9 s on 16 vCPUs (AMD EPYC).", "HSE06 band edges of a bulk crystal in our DFT code (40 atoms): 12 s on 60 vCPUs (AMD EPYC).", "r²SCAN+rVV10 relaxation of a slab in our DFT code, 5 runs (48 to 248 atoms): 36 to 2,283 s each on 16 vCPUs (Intel Xeon).", "r²SCAN+rVV10 single point of a slab in our DFT code, 2 runs (248 atoms): 454 to 553 s each on 60 vCPUs (AMD EPYC, Intel Xeon).", "r²SCAN+rVV10 single point of a slab in our DFT code, 3 runs (48 to 200 atoms): 43 to 395 s each on 16 vCPUs (AMD EPYC, Intel Xeon)."]}